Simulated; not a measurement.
{"formula": "La5AuAl19", "space_group": "I4mm", "property": "Bader charges", "method": {"name": "r²SCAN, with Bader's analysis of the density", "program": "our DFT code", "known_error": "In our tests on over 100 crystals, our DFT code's and VASP's mean charges of an element differed by 0.01 e in the median, and by about 0.3 e at most, in perchlorates, where our DFT code's match a calculation with all the electrons."}, "notes": ["Sites are numbered by element in the order of the structure's list, and are given only where an element's atoms differ by 0.05 e or more.", "A Bader charge is not an oxidation state: in a salt it's usually smaller, and in an alloy it also counts how the atoms share the space.", "Our own script averages the atoms' charges, and gives any maximum of the density on a bond between two like atoms of a non-metal or metalloid to those atoms.", "Electrons between the atoms, as in an electride, count as an atom's unless the density has a maximum there.", "The values leave out spin–orbit coupling."], "values": {"mean_charges_e": {"La": 1.36, "Au": -3.07, "Al": -0.2}, "charges_of_unlike_sites_e": {"La1": 1.45, "La2": 1.33, "La3": 1.35, "La4": 1.33, "La5": 1.33, "Al1": -0.63, "Al2": -0.64, "Al3": -0.65, "Al4": -0.66, "Al5": 0.17, "Al6": -0.65, "Al7": -0.65, "Al8": -0.84, "Al9": -0.6, "Al10": -0.17, "Al11": -0.02, "Al12": -0.01, "Al13": -0.04, "Al14": 0.97}, "mean_basin_volumes_Å3": {"La": 23.8, "Au": 35.2, "Al": 19.7}}, "structure": {"cell": {"a": 4.364, "c": 55.507}, "sites": [["La", "2a", 0, 0, 0], ["La", "2a", 0, 0, 0.1982], ["La", "2a", 0, 0, 0.3997], ["La", "2a", 0, 0, 0.5976], ["La", "2a", 0, 0, 0.7989], ["Au", "2a", 0, 0, 0.4743], ["Al", "2a", 0, 0, 0.0745], ["Al", "2a", 0, 0, 0.1207], ["Al", "2a", 0, 0, 0.2757], ["Al", "2a", 0, 0, 0.3219], ["Al", "2a", 0, 0, 0.5194], ["Al", "2a", 0, 0, 0.675], ["Al", "2a", 0, 0, 0.7214], ["Al", "2a", 0, 0, 0.8759], ["Al", "2a", 0, 0, 0.9219], ["Al", "4b", 0, 0.5, 0.0476], ["Al", "4b", 0, 0.5, 0.1479], ["Al", "4b", 0, 0.5, 0.2486], ["Al", "4b", 0, 0.5, 0.3489], ["Al", "4b", 0, 0.5, 0.4499]], "relaxed_in": "r²SCAN", "starting_structure": "a guess, made by putting other elements into another crystal's structure, and relaxing or resizing it with learned potentials"}, "ground_state": {"method": "r²SCAN", "program": "our DFT code", "energy_above_hull_meV_per_atom": 5, "magnetic_order": "none"}, "run_times": {"this_property": ["Our DFT code, r²SCAN single point with Bader charges (25 atoms, 169 k-points): 28 s on 16 vCPUs (AMD EPYC)."]}}